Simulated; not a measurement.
{"material": "amorphous Si₄₉Ta₄₁Ti₁₀ oxide", "family": "silicate, aluminate and oxynitride glasses", "design": {"Al": 0, "Mg": 0, "Sr": 0, "La": 0, "Y": 0, "Sc": 0, "Ta": 41, "Ti": 10, "nitrogen": 0}, "nominal_atomic_percent": {"Si": 15.29, "Ta": 12.79, "Ti": 3.12, "O": 68.8}, "method": "One small cell of this glass, which a learned potential quenched from the melt. r²SCAN in the DFT code relaxed the atoms without spin, in a cell whose volume the potential had set, and HSE06 was run on the result. A gap lies between a cell's highest filled and lowest empty levels at Γ, so tail and defect states count. The formation energy is from the elements' crystals and O₂ and N₂ molecules, with no correction. The quench is many orders of magnitude faster than any real melt's, and the glass has no hydrogen or pores, so a deposited film may be denser or lighter. This composition may crystallise or unmix when it is really melted.", "check_against_measurements": "None of these values has been checked against measurements.", "atoms_in_the_cell": {"O": 53, "Si": 12, "Ta": 10, "Ti": 2}, "shows_crystalline_order": false, "formation_energy_ev_per_atom": -2.952, "r2scan_gap_ev": 3.587, "hse06_gap_ev": 4.875, "relaxation": {"converged": true, "steps": 8, "energy_change_ev": -0.249, "largest_force_left_ev_per_angstrom": 0.067}, "structure_from_the_learned_potential": {"cubic_cell_side_angstrom": 10.68, "positions_angstrom": {"O": [[8.004, 0.3, 3.042], [7.346, 0.428, 6.05], [9.513, 8.292, 9.773], [6.08, 4.969, 5.697], [7.92, 10.36, 9.564], [10.581, 5.601, 9.572], [6.058, 4.495, 8.68], [5.008, 9.375, 2.598], [0.453, 7.663, 4.668], [3.953, 8.683, 0.249], [2.578, 5.43, 0.477], [3.55, 3.076, 8.194], [5.607, 2.527, 6.537], [7.394, 2.789, 1.364], [4.069, 5.829, 6.838], [2.106, 0.73, 3.788], [9.614, 9.694, 7.618], [5.744, 10.568, 0.321], [6.551, 1.989, 9.626], [1.275, 7.666, 10.257], [2.018, 1.046, 8.901], [1.322, 9.819, 6.241], [2.556, 6.166, 4.098], [9.739, 6.647, 1.013], [0.408, 2.912, 9.583], [1.466, 2.488, 6.666], [2.796, 8.793, 4.355], [9.769, 4.33, 7.589], [4.874, 4.661, 3.397], [7.515, 5.98, 3.097], [9.04, 5.436, 5.389], [7.287, 5.55, 0.378], [5.628, 10.646, 8.319], [6.947, 8.945, 4.349], [8.714, 3.675, 9.85], [4.782, 10.148, 5.12], [10.17, 2.226, 2.36], [5.124, 3.869, 0.53], [2.806, 3.261, 2.172], [4.261, 6.618, 1.815], [6.548, 8.104, 0.86], [0.994, 5.062, 6.057], [3.45, 0.824, 6.675], [1.673, 7.807, 2.258], [1.062, 3.249, 4.164], [3.34, 3.887, 5.482], [10.41, 0.226, 9.861], [4.97, 7.447, 4.6], [7.907, 3.166, 4.168], [8.677, 8.51, 2.476], [10.2, 7.052, 7.048], [1.43, 1.362, 0.832], [9.394, 9.606, 4.833]], "Si": [[10.081, 4.121, 9.162], [1.822, 7.599, 3.86], [0.858, 1.391, 9.993], [9.385, 9.824, 9.209], [6.486, 0.395, 9.652], [1.714, 3.691, 5.572], [10.19, 5.497, 6.537], [2.607, 1.862, 7.645], [10.449, 7.051, 10.284], [5.366, 8.944, 4.121], [8.286, 9.492, 3.67], [5.326, 9.164, 1.005]], "Ta": [[1.435, 2.085, 2.643], [7.923, 6.941, 1.534], [10.44, 8.772, 6.155], [6.889, 3.778, 10.322], [4.876, 4.146, 7.297], [2.725, 7.313, 0.787], [4.24, 5.723, 4.881], [8.36, 2.097, 2.723], [5.692, 0.651, 6.55], [3.979, 4.693, 1.669]], "Ti": [[2.724, 10.394, 5.202], [7.538, 4.917, 4.592]]}}, "structure_relaxed_by_dft": {"cubic_cell_side_angstrom": 10.68, "positions_angstrom": {"O": [[7.911, 0.28, 3.056], [7.32, 0.378, 6.043], [9.53, 8.303, 9.774], [6.093, 4.923, 5.696], [7.927, 10.333, 9.552], [10.57, 5.63, 9.534], [6.084, 4.498, 8.722], [5.002, 9.318, 2.588], [0.516, 7.721, 4.674], [3.994, 8.627, 0.212], [2.523, 5.411, 0.577], [3.593, 3.075, 8.151], [5.671, 2.495, 6.518], [7.45, 2.785, 1.39], [4.126, 5.749, 6.863], [2.14, 0.722, 3.717], [9.707, 9.721, 7.64], [5.763, 10.515, 0.338], [6.569, 1.956, 9.708], [1.289, 7.643, 10.261], [2.0, 1.086, 8.882], [1.314, 9.861, 6.166], [2.603, 6.188, 4.069], [9.742, 6.654, 1.002], [0.356, 2.94, 9.55], [1.439, 2.579, 6.71], [2.853, 8.819, 4.336], [9.794, 4.364, 7.534], [4.92, 4.665, 3.406], [7.503, 6.015, 3.135], [9.01, 5.504, 5.38], [7.273, 5.477, 0.502], [5.631, 10.651, 8.328], [6.896, 8.89, 4.367], [8.65, 3.755, 9.743], [4.769, 10.135, 5.127], [10.145, 2.155, 2.402], [5.069, 3.879, 0.507], [2.798, 3.278, 2.275], [4.297, 6.598, 1.77], [6.585, 8.075, 0.853], [0.965, 5.105, 5.956], [3.404, 0.869, 6.629], [1.707, 7.829, 2.258], [0.977, 3.172, 4.196], [3.283, 3.911, 5.403], [10.411, 0.254, 9.892], [4.944, 7.41, 4.634], [7.944, 3.172, 4.202], [8.677, 8.496, 2.522], [10.222, 7.091, 7.016], [1.408, 1.455, 0.814], [9.338, 9.608, 4.847]], "Si": [[10.06, 4.157, 9.114], [1.87, 7.618, 3.857], [0.843, 1.437, 9.972], [9.414, 9.836, 9.223], [6.485, 0.357, 9.668], [1.677, 3.708, 5.55], [10.191, 5.544, 6.496], [2.592, 1.896, 7.625], [10.46, 7.061, 10.275], [5.307, 8.903, 4.124], [8.218, 9.478, 3.685], [5.343, 9.102, 1.001]], "Ta": [[1.435, 2.097, 2.656], [7.939, 6.93, 1.557], [10.428, 8.811, 6.126], [6.882, 3.757, 10.366], [4.97, 4.095, 7.319], [2.737, 7.302, 0.793], [4.248, 5.669, 4.9], [8.354, 2.07, 2.773], [5.684, 0.615, 6.547], [3.979, 4.702, 1.697]], "Ti": [[2.716, 10.433, 5.171], [7.537, 4.921, 4.585]]}}, "run_times": ["a learned potential's quench at 7 K/ps in LAMMPS, 4 melts to a run, 4 runs (397 to 401 atoms): 3,342 to 3,655 s each on 4 vCPUs (AMD EPYC).", "a learned potential's quench of 6 small cells in LAMMPS (80 atoms): 158 s on 4 vCPUs (AMD EPYC).", "r²SCAN relaxation, 6 runs (77 to 80 atoms): 64 to 141 s each on 16 vCPUs (Intel Xeon).", "r²SCAN single point, 6 runs (77 to 80 atoms): 7 to 19 s each on 16 vCPUs (Intel Xeon).", "HSE06 single point, 6 runs (77 to 80 atoms): 27 to 35 s each on 16 vCPUs (Intel Xeon)."]}